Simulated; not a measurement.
{"reaction": "NbHCp2 + H2 → NbH3Cp2", "what": "Oxidative addition in the gas: the metal inserts into the H–H bond of H2.", "abbreviations": {"Cp": "cyclopentadienyl, C5H5"}, "about": "One reaction of two uncharged molecules in the gas. The first is a precursor for atomic layer or chemical vapour deposition, a fragment of one or the product of its earlier exchanges, and the other a co-reactant, etchant, by-product or radical that it may meet. Such reactions run where doses overlap, and are only analogues of those on a surface. The reaction was listed by rule, so the same pair may react faster in another way, and its molecules may never have been made. Each is taken as a monomer, though some, such as BH3 and many of Al's, dimerise. Formulas show which atoms are joined, and no multiple bonds.", "method": {"program": "PySCF 2.15.1, in Gaussian basis sets with density fitting. Elements beyond Kr have scalar-relativistic core potentials, and lighter ones no relativity.", "search": "The learned potential OrbMol-v2 searched each molecule's shapes, conformers and spins. It sought the path from random guesses with the bonds half made, and by drawing the free molecules together, and followed each saddle down on both sides. Isomers of one complex are taken to interconvert freely.", "structures": "The lowest few forms of each molecule and the lowest path's saddles were relaxed in ωB97X-D3(BJ), in def2-TZVP with def2-SVP on C and H. So were that path's intermediates, and the reactants' complex and the deepest one where the potential binds them by over 34 kJ/mol, in one whole spin. That functional also gave the harmonic vibrations (by finite differences), the dipoles, the Mayer bond orders and the Hirshfeld charges, whose free atoms are spherical, spin-restricted Hartree–Fock ones.", "energies": "Single points on those structures in def2-TZVPD, with no counterpoise correction. ωB97M-V is the main method, and each molecule has the spin that is lowest in it. Open shells are unrestricted, and so is a singlet saddle, pair's complex or molecule with a partly filled d shell, where ωB97X-D3(BJ) finds that lower. Those states were tested for stability only in that functional, from which the others start. The d⁰ molecules of Cr, Ru and Os were tested too, unless a doubt says otherwise, but are taken as open shells only where all four functionals prefer that by 8 kJ/mol or more, since exact exchange favours it. Other singlet molecules are restricted and untested. r²SCAN has no exact exchange, and usually puts barriers too low. Spin–orbit coupling is left out, but for the levels of free O, OH and halogen atoms, which are from separate first-order PBE0 runs in our DFT code.", "thermal_terms": "Ideal gases at 1 bar, of rigid rotors with unscaled harmonic vibrations, each in one conformer. The entropy of modes under about 100 cm⁻¹ is damped by Grimme's formula. All the methods share these terms.", "rates": "Transition-state theory from the free reactants over each saddle, with Eckart's tunnelling. That is in series with their meeting, as hard spheres 5 Å across, and with the products' parting, by detailed balance with such a meeting (or for a single product, with its falling apart at kT/h). They're forward rates, in the limit of high pressure, with any complex in a steady state. An error of 10 kJ/mol changes one eightfold at 300 °C. The shared entropies' error can be tenfold too, and isn't in the spread."}, "known_errors": ["Against measurements on small molecules, ωB97M-V missed three of our five marks. Its reaction enthalpies are off by 7 kJ/mol on average (8%) in 27 cases with no transition metal, which passed, and by 20 (24%) in 14 with one, which missed. Its 16 rates of abstraction are off threefold on average, which passed. Its 12 other rates are off twentyfold, and their changes between like cases by 106%, which missed. The worst are its only two of transition metals: Ti(NMe2)4 with NH3 is ten million times too slow, for no known reason, and Fe(CO)4 with H2, which changes spin, 20,000 times too fast. Its 20 activation energies are off by 7 kJ/mol (42%), which missed. In that order CCSD(T), which lacks that Ti case, is off by 6%, 16%, elevenfold, eightfold and 21%. Four more cases have no calculated rate. Nearly all the rates are of silanes and germanes, and none is of Mo, W, Ru, Rh or Ir, nor of an exchange between centres, a silylation, an addition to an oxo or a transfer of O.", "In 47 random cases with a rate, most of them small, a separate search from other random starts gave one over ten times higher in 1 (2%), by 300,000 times, and over ten times lower in 2.", "DFT refines only the potential's lowest saddle for a stage, unless that fails. "], "molecules": {"NbHCp2": {"spin": "triplet", "other_spins_over_it_kJ_mol": {"singlet, as one determinant that mixes spins (⟨S²⟩ is 1.00 in ωB97M-V), so the pure spin's gap can be twice this": {"ωB97M-V": 26.4, "PW6B95-D3(BJ)": 23.9, "PBE0-D3(BJ)": 23.8, "r²SCAN-D4": 21.6}}, "charges_e": ["Nb +0.39"], "dipole_D": 1.77, "symmetry_number": 2}, "H2": {"spin": "singlet", "reacting_bonds": ["H–H 0.76 Å, order 1.00"], "dipole_D": 0.0, "symmetry_number": 2}, "NbH3Cp2": {"spin": "singlet", "reacting_bonds": ["Nb–H 1.73 Å, order 0.86"], "charges_e": ["Nb +0.41"], "dipole_D": 2.47, "symmetry_number": 2}}, "the_parted_bond_in_the_product": "H–H 3.02 Å, order 0.00", "reaction_enthalpy_at_298_K_kJ_mol": {"ωB97M-V": -83.1, "PW6B95-D3(BJ)": -88.7, "PBE0-D3(BJ)": -89.8, "r²SCAN-D4": -90.3, "range": "7.2 kJ/mol, 8% of their mean size", "signs": "agree"}, "of_which_zero_point_kJ_mol": 21.7, "reaction_entropy_at_298_K_J_mol_K": -144.1, "ωB97M-V_reaction_free_energy_at_1_bar_kJ_mol": {"100 °C": -29.3, "200 °C": -14.7, "300 °C": 0.2, "400 °C": 15.1}, "paths": [{"whole_spin": "singlet", "tries": 88, "path": "The lowest found. A lower one may exist.", "stages": [{"no_barrier": "On the potential the free reactants can fall together into the product with no barrier. ωB97X-D3(BJ) single points at 20 places on that approach, from +37 to -103 kJ/mol over those molecules in their lowest spins, show none over 4 kJ/mol, though one between two of them wouldn't show, and that functional and basis tend to bind more than ωB97M-V does."}]}, {"whole_spin": "triplet", "tries": 160, "path": "The lowest found, which DFT didn't confirm whole, so it has no rate. A lower one may exist.", "stages": [{"no_saddle_in_DFT": "The potential has one between the reactants' complex and the product. DFT converged one from it, but its descents didn't reach those minima.", "electronic_energy_of_the_potentials_saddle_over_the_free_reactants_kJ_mol": {"ωB97M-V": 255.8, "PW6B95-D3(BJ)": 248.8, "PBE0-D3(BJ)": 247.3, "r²SCAN-D4": 245.0, "range": "10.8 kJ/mol, 4% of their mean size", "signs": "agree"}}]}], "rates": {"whole_spin": "singlet", "no_saddle": "The methods enter only by the reaction's free energy, so their agreement says nothing of the rate's error.", "°C": [100, 200, 300, 400], "log10_rate_constant_cm3_per_molecule_and_s": {"hard spheres": [-8.8, -8.8, -8.7, -8.7]}, "ωB97M-V_log10_chance_per_collision": [0.0, 0.0, 0.0, 0.0], "ωB97M-V_limited_at_300_°C_by": "the reactants' meeting, so this is only a ceiling, and the need to line up can make the real rate far lower"}, "doubts": ["A single product has to lose its energy in collisions, so at a reactor's low pressure the rate can be far lower, or the product may fall apart in another way.", "Some of these results are doubtful; see the notes after them."], "notes_on_the_results": {"doubts": ["In DFT a triplet complex of the two, or a descent from their saddle, relaxed to a form with a new H–H bond, which isn't listed. So the pair may lose H2 instead of giving these products.", "The rate is the singlet path's, which the reactants in their lowest spins can reach only by a change of spin. That crossing wasn't calculated, and can make it far slower."]}, "run_times": ["search over shapes, conformers and spins, with the learned potential OrbMol-v2, 3 runs (2 to 24 atoms): 12 to 306 s each on 4 vCPUs (AMD EPYC, Intel Xeon).", "ωB97X-D3(BJ) relaxations and vibrations, and single points in four functionals, in PySCF, 2 runs (22 to 24 atoms): 2,038 to 5,531 s each on 8 vCPUs (AMD EPYC).", "ωB97X-D3(BJ) relaxations and vibrations, and single points in four functionals, in PySCF (2 atoms): 8 s on 4 vCPUs (AMD EPYC).", "search for a reaction's path, with the learned potential OrbMol-v2, 3 runs (24 atoms): 889 to 1,494 s each on 16 vCPUs (AMD EPYC).", "ωB97X-D3(BJ) single points along a path, in PySCF (24 atoms): 1,260 s on 8 vCPUs (AMD EPYC).", "ωB97X-D3(BJ) saddle search and vibrations, and single points in four functionals, in PySCF (24 atoms): 18,355 s on 8 vCPUs (Intel Xeon)."]}